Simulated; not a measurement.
{"material": "Pd3Be", "structure_type": "space group Cmcm", "space_group": "Cmcm (63)", "method": "Plane-wave PAW DFT, on a perfect, fully ordered crystal. r²SCAN, PBEsol and RPBE each relaxed it at 0 K within its space group, and searched its primitive cell for a lower electronic or magnetic state. Each keeps its own lattice. The main method is r²SCAN, whose lattice and moments any further method takes, with no such search. Spin–orbit coupling is left out unless it's named. The values are thermal means at 295 K over the interpolated bands' Fermi surface, of both spins. ρλ is the resistivity times the mean free path if every state has the same path, and at equal specularity and reflection a lower one usually means that walls and grain boundaries cost less. Its mean is that of the mean conductivity. The ballistic conductance is per area of the named plane. Sheets are counted in the double-zone scheme where the space group sticks bands together. A separate HSE06 run did search for a lower state, and the doubts give its result. These values have no lab check of their own.", "conventional_cell_by_method": {"r²SCAN": {"a_A": 2.8738, "b_A": 9.5421, "c_A": 7.6277}, "PBEsol": {"a_A": 2.827, "b_A": 9.6453, "c_A": 7.5028}, "RPBE": {"a_A": 2.9274, "b_A": 9.6866, "c_A": 7.7552}}, "primitive_cell_in_r²SCAN": {"vectors_A": [[1.4369, -4.771, 0.0], [1.4369, 4.771, 0.0], [0.0, 0.0, 7.6277]], "fractional_sites": [["Pd", 0.9312, 0.0688, 0.25], ["Pd", 0.0688, 0.9312, 0.75], ["Pd", 0.6361, 0.3639, 0.0614], ["Pd", 0.3639, 0.6361, 0.5614], ["Pd", 0.6361, 0.3639, 0.4386], ["Pd", 0.3639, 0.6361, 0.9386], ["Be", 0.2449, 0.7551, 0.25], ["Be", 0.7551, 0.2449, 0.75]]}, "by_method": {"r²SCAN": {"rho_lambda_1e-16_ohm_m2": {"along a": 9.57, "along b": 12.5, "along c": 14.9, "mean": 11.9}, "ballistic_conductance_1e15_S_m2": {"(001)": 0.54, "(100)": 0.736, "(010)": 0.575, "(110)": 0.713, "(101)": 0.7, "(011)": 0.532, "(111)": 0.686, "mean over all planes": 0.628}, "area_of_both_spins_per_A2": 25.6, "mean_speed_1e5_m_s": 7.06, "states_per_eV_and_atom": 0.304}, "PBEsol": {"rho_lambda_1e-16_ohm_m2": {"along a": 8.82, "along b": 13.2, "along c": 15.6, "mean": 11.9}, "ballistic_conductance_1e15_S_m2": {"(001)": 0.528, "(100)": 0.78, "(010)": 0.565, "(110)": 0.755, "(101)": 0.738, "(011)": 0.518, "(111)": 0.721, "mean over all planes": 0.633}, "area_of_both_spins_per_A2": 25.8, "mean_speed_1e5_m_s": 6.24, "states_per_eV_and_atom": 0.352}, "RPBE": {"rho_lambda_1e-16_ohm_m2": {"along a": 9.91, "along b": 13.0, "along c": 15.6, "mean": 12.4}, "ballistic_conductance_1e15_S_m2": {"(001)": 0.521, "(100)": 0.711, "(010)": 0.558, "(110)": 0.688, "(101)": 0.676, "(011)": 0.513, "(111)": 0.662, "mean over all planes": 0.606}, "area_of_both_spins_per_A2": 24.7, "mean_speed_1e5_m_s": 6.36, "states_per_eV_and_atom": 0.344}, "r²SCAN with spin–orbit coupling": {"rho_lambda_1e-16_ohm_m2": {"along a": 9.51, "along b": 12.9, "along c": 15.2, "mean": 12.1}, "ballistic_conductance_1e15_S_m2": {"(001)": 0.529, "(100)": 0.736, "(010)": 0.561, "(110)": 0.712, "(101)": 0.7, "(011)": 0.525, "(111)": 0.684, "mean over all planes": 0.621}, "area_of_both_spins_per_A2": 25.3, "mean_speed_1e5_m_s": 6.89, "states_per_eV_and_atom": 0.309}, "LAK": {"rho_lambda_1e-16_ohm_m2": {"along a": 9.79, "along b": 12.3, "along c": 14.7, "mean": 11.9}, "ballistic_conductance_1e15_S_m2": {"(001)": 0.548, "(100)": 0.727, "(010)": 0.586, "(110)": 0.704, "(101)": 0.692, "(011)": 0.539, "(111)": 0.678, "mean over all planes": 0.63}, "area_of_both_spins_per_A2": 25.7, "mean_speed_1e5_m_s": 7.51, "states_per_eV_and_atom": 0.283}, "TASK": {"rho_lambda_1e-16_ohm_m2": {"along a": 9.75, "along b": 12.4, "along c": 14.7, "mean": 11.9}, "ballistic_conductance_1e15_S_m2": {"(001)": 0.546, "(100)": 0.728, "(010)": 0.579, "(110)": 0.705, "(101)": 0.693, "(011)": 0.536, "(111)": 0.678, "mean over all planes": 0.628}, "area_of_both_spins_per_A2": 25.6, "mean_speed_1e5_m_s": 7.88, "states_per_eV_and_atom": 0.27}, "HSE06": {"rho_lambda_1e-16_ohm_m2": {"along a": 9.84, "along b": 12.5, "along c": 14.5, "mean": 12.0}, "ballistic_conductance_1e15_S_m2": {"(001)": 0.55, "(100)": 0.724, "(010)": 0.578, "(110)": 0.7, "(101)": 0.689, "(011)": 0.537, "(111)": 0.674, "mean over all planes": 0.626}, "area_of_both_spins_per_A2": 25.5, "mean_speed_1e5_m_s": 9.24, "states_per_eV_and_atom": 0.228}}, "mean_rho_lambda": {"range_across_methods_as_percent_of_their_mean": 4.4, "over_copper's_in_the_same_functional": {"r²SCAN": 1.82, "PBEsol": 1.82, "RPBE": 1.79, "r²SCAN with spin–orbit coupling": 1.83, "LAK": 1.81, "TASK": 1.82, "HSE06": 1.82}}, "sheets_in_r²SCAN_at_0_K_with_at_least_1_percent_of_the_area": [{"copies": 1, "form": "open", "percent_of_the_area": 54.0, "mean_speed_1e5_m_s": 6.62}, {"copies": 2, "form": "open", "percent_of_the_area": 43.0, "mean_speed_1e5_m_s": 7.63}, {"copies": 1, "form": "closed, around electrons", "percent_of_the_area": 2.5, "mean_speed_1e5_m_s": 5.28}], "percent_of_the_projected_states_within_0.1_eV_of_the_Fermi_level_in_r²SCAN": {"Pd s": 20, "Pd p": 3, "Pd d": 71, "Be s": 5, "Be p": 2}, "notes_on_the_results": {"doubts": ["In HSE06 the program warned of a possible lower state, with a gap or unpaired spins, though true metals can get that warning too. A search of the primitive cell found none."]}, "run_times": ["r²SCAN relaxation of the crystal, with a search for lower electronic states, in the DFT code (8 atoms): 135 s on 32 vCPUs (AMD EPYC).", "PBEsol relaxation of the crystal, with a search for lower electronic states, in the DFT code (8 atoms): 71 s on 32 vCPUs (AMD EPYC).", "RPBE relaxation of the crystal, with a search for lower electronic states, in the DFT code (8 atoms): 226 s on 32 vCPUs (AMD EPYC 9755).", "r²SCAN Fermi surface, in the DFT code (8 atoms): 50 s on 16 vCPUs (Intel Xeon 6975P-C).", "PBEsol Fermi surface, in the DFT code (8 atoms): 36 s on 16 vCPUs (AMD EPYC 9755).", "RPBE Fermi surface, in the DFT code (8 atoms): 17 s on 16 vCPUs (AMD EPYC).", "r²SCAN with spin–orbit coupling Fermi surface, in the DFT code (8 atoms): 73 s on 16 vCPUs (AMD EPYC).", "LAK Fermi surface, in the DFT code (8 atoms): 35 s on 16 vCPUs (Intel Xeon 6975P-C).", "TASK Fermi surface, in the DFT code (8 atoms): 87 s on 16 vCPUs (Intel Xeon).", "HSE06 Fermi surface, in the DFT code (8 atoms): 87 s on 16 vCPUs (AMD EPYC).", "HSE06 Fermi surface after a search for lower electronic states, in the DFT code (8 atoms): 433 s on 16 vCPUs (Intel Xeon 6975P-C)."]}